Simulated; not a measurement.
{"material": "amorphous Si₈₀Y₁₅Al₅ oxynitride with 23% N", "family": "silicate, aluminate and oxynitride glasses", "design": {"Al": 5, "Mg": 0, "Sr": 0, "La": 0, "Y": 15, "Sc": 0, "Ta": 0, "Ti": 0, "nitrogen": 23}, "nominal_atomic_percent": {"Si": 29.59, "Y": 5.55, "Al": 1.85, "O": 48.52, "N": 14.49}, "method": "One small cell of this glass, which a learned potential quenched from the melt. r²SCAN in the DFT code relaxed the atoms without spin, in a cell whose volume the potential had set, and HSE06 was run on the result. A gap lies between a cell's highest filled and lowest empty levels at Γ, so tail and defect states count. The formation energy is from the elements' crystals and O₂ and N₂ molecules, with no correction. The quench is many orders of magnitude faster than any real melt's, and the glass has no hydrogen or pores, so a deposited film may be denser or lighter. This composition may crystallise, unmix or lose nitrogen when it is really melted.", "check_against_measurements": "None of these values has been checked against measurements.", "atoms_in_the_cell": {"Al": 1, "N": 12, "O": 39, "Si": 24, "Y": 5}, "shows_crystalline_order": false, "formation_energy_ev_per_atom": -2.542, "r2scan_gap_ev": 3.835, "hse06_gap_ev": 4.798, "relaxation": {"converged": true, "steps": 7, "energy_change_ev": -0.123, "largest_force_left_ev_per_angstrom": 0.048}, "structure_from_the_learned_potential": {"cubic_cell_side_angstrom": 10.296, "positions_angstrom": {"Al": [[3.965, 7.719, 7.006]], "N": [[0.888, 3.333, 3.671], [2.955, 1.497, 7.802], [0.253, 5.447, 10.195], [8.118, 0.356, 5.723], [2.345, 7.882, 6.172], [5.205, 1.531, 6.19], [9.394, 3.745, 1.54], [6.337, 6.293, 9.137], [4.222, 7.916, 0.348], [5.075, 1.272, 9.024], [8.321, 4.835, 7.929], [3.488, 6.594, 2.76]], "O": [[4.173, 9.123, 8.03], [1.413, 3.089, 6.32], [0.917, 1.601, 1.998], [6.156, 7.275, 1.608], [5.244, 7.327, 5.92], [6.584, 1.149, 4.071], [4.841, 3.803, 7.926], [7.161, 7.106, 4.04], [6.456, 4.933, 2.642], [0.011, 9.207, 5.966], [3.253, 6.087, 7.647], [0.936, 2.973, 8.888], [3.466, 2.322, 3.252], [8.624, 6.357, 1.842], [6.844, 8.876, 9.908], [8.583, 9.789, 8.15], [0.803, 5.955, 2.463], [9.026, 1.578, 3.344], [1.529, 7.743, 9.369], [1.629, 5.398, 5.356], [9.397, 9.621, 0.393], [2.709, 10.06, 9.959], [0.675, 6.069, 7.659], [1.081, 8.104, 3.811], [5.583, 2.109, 1.321], [7.592, 2.775, 6.373], [6.87, 5.114, 5.633], [7.664, 1.151, 9.999], [1.798, 8.315, 1.497], [2.2, 10.251, 4.723], [4.62, 9.174, 2.884], [8.503, 9.416, 3.185], [9.458, 4.334, 5.425], [6.693, 3.454, 9.679], [0.1, 1.084, 7.361], [7.659, 7.263, 6.778], [9.027, 7.278, 8.978], [2.479, 3.653, 1.321], [4.472, 4.765, 10.284]], "Si": [[3.719, 0.217, 8.737], [1.899, 7.101, 2.746], [5.872, 7.618, 10.191], [7.856, 6.436, 8.18], [4.491, 7.78, 2.121], [9.361, 10.227, 6.811], [0.25, 6.724, 9.106], [6.681, 6.739, 5.562], [8.1, 4.311, 6.352], [0.748, 4.041, 5.193], [7.196, 6.333, 2.609], [6.809, 1.506, 5.759], [4.585, 2.18, 7.6], [2.058, 2.72, 2.58], [6.178, 1.884, 10.166], [8.082, 0.396, 4.003], [5.631, 4.647, 9.157], [1.366, 2.072, 7.579], [9.925, 5.379, 1.491], [8.162, 9.858, 9.711], [1.456, 8.922, 5.232], [9.971, 2.672, 2.659], [1.936, 6.331, 6.657], [2.618, 8.477, 0.05]], "Y": [[2.349, 4.542, 9.58], [0.08, 9.73, 2.216], [4.252, 0.536, 4.216], [9.136, 3.464, 9.57], [4.695, 3.933, 2.08]]}}, "structure_relaxed_by_dft": {"cubic_cell_side_angstrom": 10.296, "positions_angstrom": {"Al": [[3.96, 7.714, 7.016]], "N": [[0.893, 3.36, 3.659], [2.967, 1.474, 7.794], [0.206, 5.467, 10.204], [8.157, 0.402, 5.713], [2.337, 7.874, 6.186], [5.215, 1.502, 6.178], [9.372, 3.771, 1.553], [6.338, 6.269, 9.125], [4.187, 7.88, 0.346], [5.08, 1.261, 9.031], [8.337, 4.856, 7.915], [3.459, 6.587, 2.77]], "O": [[4.155, 9.112, 8.051], [1.414, 3.042, 6.28], [0.932, 1.654, 1.951], [6.094, 7.24, 1.614], [5.226, 7.346, 5.902], [6.621, 1.188, 4.07], [4.888, 3.784, 7.903], [7.118, 7.129, 4.034], [6.503, 4.907, 2.67], [0.027, 9.217, 5.992], [3.251, 6.085, 7.668], [0.99, 3.03, 8.858], [3.462, 2.322, 3.238], [8.592, 6.388, 1.837], [6.823, 8.838, 9.906], [8.57, 9.788, 8.138], [0.768, 5.982, 2.474], [9.093, 1.515, 3.29], [1.512, 7.74, 9.369], [1.638, 5.391, 5.382], [9.381, 9.572, 0.375], [2.703, 10.058, 9.975], [0.686, 6.036, 7.687], [1.07, 8.141, 3.808], [5.621, 2.071, 1.323], [7.575, 2.796, 6.4], [6.877, 5.136, 5.621], [7.662, 1.101, 10.011], [1.792, 8.338, 1.502], [2.228, 10.251, 4.766], [4.609, 9.161, 2.879], [8.483, 9.403, 3.194], [9.459, 4.32, 5.426], [6.726, 3.42, 9.666], [0.098, 1.099, 7.411], [7.644, 7.278, 6.769], [9.014, 7.305, 8.956], [2.509, 3.709, 1.339], [4.511, 4.723, 10.28]], "Si": [[3.717, 0.21, 8.758], [1.884, 7.121, 2.756], [5.839, 7.579, 10.2], [7.849, 6.45, 8.165], [4.457, 7.767, 2.13], [9.375, 10.245, 6.813], [0.228, 6.733, 9.095], [6.664, 6.757, 5.557], [8.094, 4.32, 6.336], [0.75, 4.042, 5.195], [7.172, 6.333, 2.62], [6.821, 1.523, 5.754], [4.602, 2.162, 7.596], [2.068, 2.75, 2.565], [6.196, 1.863, 10.163], [8.09, 0.399, 3.998], [5.662, 4.605, 9.147], [1.386, 2.076, 7.568], [9.887, 5.402, 1.509], [8.145, 9.817, 9.697], [1.464, 8.923, 5.244], [9.977, 2.69, 2.645], [1.939, 6.329, 6.676], [2.596, 8.474, 0.054]], "Y": [[2.359, 4.608, 9.627], [0.042, 9.769, 2.209], [4.242, 0.523, 4.214], [9.167, 3.477, 9.548], [4.753, 3.896, 2.07]]}}, "run_times": ["a learned potential's quench at 7 K/ps in LAMMPS, 4 melts to a run, 4 runs (398 to 400 atoms): 3,445 to 3,660 s each on 4 vCPUs (AMD EPYC).", "a learned potential's quench of 6 small cells in LAMMPS (81 atoms): 217 s on 4 vCPUs (AMD EPYC).", "r²SCAN relaxation, 6 runs (79 to 81 atoms): 29 to 71 s each on 16 vCPUs (AMD EPYC, Intel Xeon).", "r²SCAN single point, 6 runs (79 to 81 atoms): 8 to 22 s each on 16 vCPUs (Intel Xeon).", "HSE06 single point, 6 runs (79 to 81 atoms): 18 to 35 s each on 16 vCPUs (Intel Xeon)."]}